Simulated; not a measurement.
{"formula": "NaBr11", "space_group": "P-1", "property": "orbital make-up of the electronic states", "method": {"name": "r²SCAN+rVV10, with Löwdin's projections of the states", "program": "our DFT code", "known_error": "In our tests on 61 crystals, our DFT code and VASP agreed within 0.05 eV on a centre and 1 point on a share nine times in ten, but another choice of orbitals often changes a share by 10 to 60% of itself, and typically moves a centre by 0.1 eV, or by 0.3 for an early metal's d and 0.7 for a metal's p."}, "notes": ["Our DFT code projects the states on free atoms' orbitals, made orthogonal by Löwdin's method, and our own script averages over energy, so counts and shares are approximate.", "A shell's centre is the mean energy of the middle 80% of its filled states, over all its element's atoms, and its marks are the means around their 10% and 90% points. Its count includes its share of the bonds, so a formally empty shell has one too.", "Energies are from the valence-band top, and states are counted down to −17 eV. A shell may have gaps between its marks, so its centre is a mean and needn't be a level. Weight in a distant band can pull a mark far out, and the centre too.", "The shares of the highest filled and the lowest empty state are means over any states that are degenerate with them. Those within 0.3 eV can differ, since a flatter band nearby can outweigh that state.", "The rest of the states lies in shells that aren't named, such as most elements' outer s, or in no orbital, as between the atoms. Most metals' empty p shells aren't projected on, so their neighbours' counts and shares take in part of that weight.", "These states are calculated without spin–orbit coupling, which would split Br 4p.", "The remaining notes are on the crystal's structure and ground state.", "The gap of a halide in r²SCAN+rVV10 is typically 25 to 35% too narrow, by our tests."], "structure": {"cell": {"a": 6.993, "b": 7.003, "c": 8.521, "alpha": 72.12, "beta": 74.46, "gamma": 78.12}, "sites": [["Na", "1a", 0, 0, 0], ["Br", "1h", 0.5, 0.5, 0.5], ["Br", "2i", 0.0432, 0.7527, 0.3322], ["Br", "2i", 0.0706, 0.6298, 0.8822], ["Br", "2i", 0.2446, 0.9814, 0.6055], ["Br", "2i", 0.3499, 0.487, 0.2632], ["Br", "2i", 0.4409, 0.9963, 0.8824]], "relaxed_in": "r²SCAN+rVV10", "starting_structure": "a guess, made by putting other elements into another crystal's structure, and relaxing or resizing it with learned potentials"}, "values": {"filled_shells": {"Br 4p": {"electrons_per_atom": 5.1, "centre_eV": -2.08, "lower_mark_eV": -4.8, "upper_mark_eV": -0.4}}, "shares_within_0.3_eV_of_the_valence_band_top_percent": {"Br 4p": 99, "the rest": 1}, "shares_within_0.3_eV_of_the_conduction_band_bottom_percent": {"Br 4p": 94, "the rest": 6}, "shares_of_the_highest_filled_state_percent": {"Br 4p": 99, "the rest": 1}, "shares_of_the_lowest_empty_state_percent": {"Br 4p": 94, "the rest": 6}}, "ground_state": {"method": "r²SCAN+rVV10", "program": "our DFT code", "energy_above_hull_meV_per_atom": 8, "magnetic_order": "none"}, "notes_on_the_results": {"notes": ["The remaining notes are on the crystal's structure and ground state.", "The crystal's relaxation began in space group P1 with 12 atoms in the primitive cell, and ended within 0.03 Å of the higher symmetry of space group P-1."]}, "run_times": {"this_property": ["Our DFT code, r²SCAN+rVV10 single point with density of states (12 atoms, 4×4×4 k-mesh, 567-point k-mesh for the density of states): 48 s on 16 vCPUs (AMD EPYC)."]}}